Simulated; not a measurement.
{"property": "local vibrational modes of a defect", "host": "rock-salt MgO", "formula": "MgO", "defect": "Ti on a site of Mg paired with an interstitial H", "symbol": "Ti_Mg–H_i", "charge": "0", "space_group_of_the_host": "Fm-3m", "series": ["Local modes of an interstitial H paired with another defect, in rock-salt MgO", "Local modes of Ti_Mg–H_i in rock-salt MgO, by charge", "Local modes of Ti_Mg–H_i(0) across hosts"], "method": "Every value is calculated by DFT, and not measured, in the plane-wave PAW program VASP 6.6.1, and is in the meta-GGA r²SCAN unless it's under another method's name. The cell has 78 sites, on the lattice of r²SCAN in our DFT code, with one mean-value k-point, a cutoff of 500 eV and the PAW files H_GW, Mg, O_GW_new and Ti_sv_GW. Each run began with a rough one in PBEsol. The form and spin that it starts from were the lowest at this charge in HSE06, in a search of many sites, shapes and spins in our DFT code, on an earlier build, in which this charge is stable for some Fermi levels. That leaves out states whose carrier spreads into the host's bands. Such a search misses a lower form in about 4% of cases. r²SCAN relaxed that start, and moved the light atom (H#1) by ±0.02 Å along three axes. The other force constants began as the perfect supercell's in r²SCAN, with guessed springs for new bonds. Those that a local mode needs were then calculated, by further moves along it, until at least 95% of it lay along calculated moves. That analysis is by our own code. To compare methods, the screened hybrid HSE06 and the GGAs PBEsol and RPBE were each set to relax the defect in that cell, and to move it there along the highest of those modes, up to three (only the highest of a degenerate set), allowing for a small change in their shape. All keep that one lattice. Each method's own would change its values. There is no dispersion term, spin–orbit coupling, temperature or zero-point expansion of the lattice.", "lab_check": "For modes of H, r²SCAN passed a check against 43 measured lines, mostly stretches, in Si, Ge, III–V and II–VI compounds and oxides. Taking the anharmonic fundamental where one is given, it was 3.3% off on average and 12% at worst, and its changes between defects in one host were 15% off, with the right sign in all 61 that were over 3%. Ten of those stretches have only a harmonic value, which was 5% too high on average. With the same anharmonic shifts, HSE06 was about 4% off (mostly too high), PBEsol 6% (mostly too low) and RPBE 3%. Over both H and heavier atoms, 45 isotope shifts were 4.6% off. Most of the measured lines were read in abstracts, reviews and tables, and no mode in a gap of the host's bands was among them.", "known_error": "In 95 defects in oxides, nitrides and other crystals with wide gaps, a cell of about twice this size changed local modes by 0.5% on average and 2.6% at most, but for one that relaxed otherwise. A 2×2×2 k-mesh changed those of about 120 defects by 0.2% on average and 3% at most. Harder PAW files at 950 eV changed 115 defects' modes by 0.5% on average and 7% at most. Moving every atom changed three defects' by at most 0.2%. A mode near a band's edge can count as local in one cell and not in another, and one can be missed if it's weakly localised, above all in a gap, or if it lies mostly on a displaced neighbour. Under 1,000 cm⁻¹ HSE06's values, which come from its forces, are now and then rough. ", "definitions": "A local mode here lies outside the perfect crystal's phonon bands (over 1% above their top, or in a gap and 2.5% clear of them), and has at least 30% of its kinetic energy on the light atoms and their neighbours. The defect's other atoms may have modes of their own, which are given apart, and only where they were calculated and lie over 2% above the bands. The point group is that of the atoms within about 3 Å of the defect, to 0.05 Å. Modes that it makes degenerate are given as one, at their mean, since the cell's shape and its k-points can split them, and can lower the point group too. Wavenumbers are harmonic unless they're called anharmonic, and are for each element's commonest isotope. Whether a mode shows in infrared absorption or Raman scattering isn't calculated. A light atom's force constants and own wavenumbers are with every other atom held, along its three principal axes, and aren't lines of a spectrum. Its quartiles are those of the wavenumbers among which its kinetic energy along that axis is shared once all atoms move. Inside the host's bands these are rough, since they rest mostly on the perfect crystal's force constants, and are no sharp lines. A small v is a vacancy.", "structure_in_r²SCAN": {"shape": "One H lies between the sites, with 1 Ti at 1.62 Å, 3 Mg at 1.84 to 1.88 Å and 4 O at 2.01 to 2.04 Å. One Ti lies on a 6-fold site of Mg, with 1 H at 1.62 Å and 6 O at 2.15 to 2.18 Å. Those two atoms are 1.62 Å apart.", "point_group": "C3v", "atoms_Å": {"H#1": "0.000 0.000 0.000", "Ti#2": "-0.946 0.926 0.926", "Mg#3": "1.089 0.995 -1.100", "Mg#4": "1.087 -1.102 0.997", "Mg#5": "-1.014 -1.116 -1.115", "O#6": "-1.165 1.113 -1.206", "O#7": "1.214 1.136 1.138", "O#8": "-1.164 -1.208 1.114"}, "largest_force_left_eV/Å": 0.007}, "electrons_in_r²SCAN": {"net_spin_μB": 1, "moments_in_the_atoms'_spheres_μB": {"Ti#2": 0.82}, "least_gap_within_one_spin_at_the_k_point_eV": 0.9, "energies_of_other_net_spins_above_it_unrelaxed_eV": {"3 μB": 2.73}}, "top_of_the_host's_phonon_bands_in_r²SCAN": "703 cm⁻¹, from the force constants of a perfect cell of 160 sites. Those lack the long-range field of the longest longitudinal optical waves, which may lie higher, or in a gap. Without that field a gap among the optical bands can also close, and a mode in it then isn't listed.", "local_modes": [{"r²SCAN_wavenumber_cm⁻¹": 2055, "degeneracy": 1, "lies": "192% above the host's phonon bands", "motion": "It mainly stretches Ti#2–H#1.", "shares_of_its_kinetic_energy": {"H#1": 0.98}, "moves_for_a_longest_of_1": {"H#1": "0.64 -0.55 -0.55"}, "changes_of_bonds_with_those_moves": {"H#1–Ti#2": 1.01, "H#1–Mg#3": -0.41, "H#1–Mg#4": -0.41, "H#1–Mg#5": -0.31, "H#1–O#6": 0.34, "H#1–O#8": 0.34, "H#1–O#7": 0.23}, "direction_of_H#1's_move": "4° from a ⟨111⟩ direction", "isotopes_in_r²SCAN": [{"change": "D in place of H at H#1", "wavenumber_cm⁻¹": 1469, "shift_cm⁻¹": -586.0, "ratio_of_H's_to_D's": 1.399}], "by_method_cm⁻¹": {"r²SCAN": 2055, "HSE06": 2053, "PBEsol": 2013, "RPBE": 2028}, "methods'_range_as_%_of_their_mean": 2.0}, {"r²SCAN_wavenumber_cm⁻¹": 1553, "degeneracy": 2, "split_in_this_cell_into_cm⁻¹": [1569, 1537], "lies": "121% above the host's phonon bands", "shares_of_its_kinetic_energy": {"H#1": 0.96}, "isotopes_in_r²SCAN": [{"change": "D in place of H at H#1", "wavenumber_cm⁻¹": 1120, "shift_cm⁻¹": -432.9, "ratio_of_H's_to_D's": 1.386}], "by_method_cm⁻¹": {"r²SCAN": 1569, "HSE06": 1571, "PBEsol": 1532, "RPBE": 1555}, "methods'_range_as_%_of_their_mean": 2.5}], "light_atoms_in_r²SCAN": [{"atom": "H#1", "neighbours_Å": {"Ti#2": 1.616, "Mg#3": 1.84, "Mg#4": 1.841, "Mg#5": 1.875, "O#6": 2.012, "O#8": 2.014, "O#7": 2.014}, "principal_axes": [{"axis": "-0.64 0.55 0.55", "force_constant_eV/Å²": 15.3, "own_wavenumber_cm⁻¹": 2034, "quartiles_cm⁻¹": [2050, 2050, 2050]}, {"axis": "0.00 -0.70 0.71", "force_constant_eV/Å²": 8.83, "own_wavenumber_cm⁻¹": 1543, "quartiles_cm⁻¹": [1570, 1570, 1570]}, {"axis": "0.77 0.45 0.45", "force_constant_eV/Å²": 8.43, "own_wavenumber_cm⁻¹": 1508, "quartiles_cm⁻¹": [1540, 1540, 1540]}], "harmonic_zero_point_energy_saved_by_D_meV": 91}], "bonds_by_method_Å": {"H#1–Ti#2": {"r²SCAN": 1.616, "HSE06": 1.618, "PBEsol": 1.619, "RPBE": 1.617}}, "host_crystal": {"primitive_cell_Å": ["2.1019 -2.1019 0.0000", "-2.1019 0.0000 -2.1019", "2.1019 2.1019 0.0000"], "supercell_matrices": {"78 sites": [[-1, 3, 1], [1, 3, 4], [4, 3, 2]]}}, "run_times": ["r²SCAN relaxation, force constants and local modes, in VASP, in the small cell (79 atoms): 1,952 s on 16 vCPUs (AMD EPYC).", "HSE06 relaxation and displacements, in VASP, in the small cell (79 atoms): 3,243 s on 32 vCPUs (Intel Xeon).", "PBEsol relaxation and displacements, in VASP, in the small cell (79 atoms): 541 s on 16 vCPUs (Intel Xeon).", "RPBE relaxation and displacements, in VASP, in the small cell (79 atoms): 616 s on 16 vCPUs (AMD EPYC).", "r²SCAN single point at another spin, in VASP, in the small cell (79 atoms): 103 s on 16 vCPUs (Intel Xeon)."]}